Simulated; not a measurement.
{"formula": "Eu2AtBr3", "space_group": "P6_3mc", "property": "magnetic ground state among collinear orders", "method": {"name": "r²SCAN+rVV10", "program": "dft", "known_error": "On compounds whose moments are Eu's in our tests, it told rightly whether a magnet has a net moment or is an antiferromagnet in 40 of 65, gave a net moment to 25 of the 51 antiferromagnets, and gave moments to all 6 that have no magnetic order."}, "notes": ["The moments are spins alone, and a site's is that within a sphere whose radius is about 0.4 of its atom's shortest bond.", "A label such as Eu1 counts that element's sites, in the structure's order.", "The values with spin–orbit coupling rest on a further run, with no atom moved and the spins started along c. All the others leave it out.", "Nearly all the compounds of At from which the hull is built are copies of like elements' compounds, so a missing competing phase is likelier than usual.", "r²SCAN can make the volume of a compound of divalent Eu 5% too small. Spin–orbit coupling, left out unless a result names it, is strong in At. In our r²SCAN tests it raised four astatides' formation energies by 0.2 eV per At atom, lowered KAtF₄'s by as much, and narrowed the astatides' gaps by up to 0.9 eV.", "r²SCAN puts europium's filled 4f states too high, so the real gap may be much wider than r²SCAN's.", "With spin–orbit coupling a gap in r²SCAN+rVV10 is usually too narrow, so it needn't be nearer the real one than the gap without."], "caution": "Some of these results are doubtful; see the notes after them.", "structure": {"cell": {"a": 4.537, "c": 25.394}, "sites": [["Eu", "2b", "1/3", "2/3", 0], ["Eu", "2b", "1/3", "2/3", 0.2668], ["At", "2b", "1/3", "2/3", 0.5802], ["Br", "2a", 0, 0, 0.2069], ["Br", "2a", 0, 0, 0.4414], ["Br", "2b", "1/3", "2/3", 0.8276]], "relaxed_in": "r²SCAN+rVV10", "starting_structure": "a guess, made by putting other elements into another crystal's structure, with its cell estimated from like compounds, by learned potentials and a fit to DFT's volumes"}, "values": {"magnetic_order": "ferromagnetic", "kind_of_order_is_decided_in_this_method": false, "net_moment_μB_per_formula_unit": 14.0, "magnetisation_T": 0.72, "site_moments_μB": {"Eu1": 6.9, "Eu2": 6.9, "At": -0.04}, "with_spin_orbit": {"sizes_of_spin_moments_μB": {"Eu": 6.87}, "net_spin_moment_μB_per_formula_unit": 13.96}, "without_it_on_the_same_k_points": {"sizes_of_spin_moments_μB": {"Eu": 6.9}, "net_spin_moment_μB_per_formula_unit": 14.0}, "list_of_orders": [{"order": "parallel spins", "energy_meV_per_magnetic_atom": 0}, {"order": "spins opposed in none of the Eu1–Eu1 pairs at 4.54 Å, none of the Eu1–Eu2 pairs at 6.47 Å and all at 6.78 Å", "energy_meV_per_magnetic_atom": 0.0}, {"order": "spins opposed in none of the Eu1–Eu1 pairs at 4.54 Å, half of the Eu1–Eu2 pairs at 6.47 Å and half at 6.78 Å", "energy_meV_per_magnetic_atom": 0.1}]}, "ground_state": {"method": "r²SCAN+rVV10", "program": "dft", "energy_above_hull_meV_per_atom": 62}, "notes_on_the_results": {"notes": ["By their coarse meshes of k-points, the list's energies can be several meV off.", "The lowest orders that were compared lie within 1 meV per magnetic atom of each other, so in this method the crystal would order only below about 10 K, if at all, unless other pairs of spins couple more strongly.", "The magnetic order is undecided, since the lowest states are too close to rank with confidence. One of them has opposed spins and no net moment, and the values are for another.", "This is the lowest state found from ten collinear starts. The list's distances and energies, per Eu, are from rougher runs with fewer k-points, on the structure relaxed from parallel spins. With the full k-points, and relaxed only where that promised a gain, the best other state lies within 0.1 meV per Eu of it. The gap depends on the order: in r²SCAN+rVV10 and on the same k-points, another state, with opposed spins and no net moment, has a gap that is 0.05 eV wider. The list leaves out further states, from +0.1 up."]}}